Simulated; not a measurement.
{"formula": "Zr4Ni2Al5", "space_group": "P2/m", "property": "plasma frequency and Fermi velocity", "method": {"name": "r²SCAN", "program": "The DFT code and BoltzTraP2 26.3.1", "known_error": "In our tests on 28 metals, its plasma frequencies missed the measured ones by 13% in the median and were mostly too high, most of all in the magnets Fe and FeSn, at 1.7 and 2.6 times the measured."}, "notes": ["BoltzTraP2 interpolated the bands from 751 irreducible k-points. The sums over the Fermi surface are at 300 K, without spin–orbit coupling. The plasma frequency is Drude's, unscreened. All electrons are taken to have one mean free path λ, which isn't calculated. Correlations that make electrons heavier are left out."], "structure": {"cell": {"a": 6.958, "b": 3.223, "c": 8.725, "beta": 94.23}, "sites": [["Zr", "2m", 0.2655, 0, 0.5572], ["Zr", "2m", 0.3276, 0, 0.1355], ["Ni", "2n", 0.4293, 0.5, 0.3636], ["Al", "1b", 0, 0.5, 0], ["Al", "2n", 0.0502, 0.5, 0.3135], ["Al", "2n", 0.3195, 0.5, 0.8448]], "relaxed_in": "r²SCAN", "starting_structure": "a guess, made by putting other elements into a structure that a learned potential had relaxed, and scaling its cell"}, "values": {"plasma_frequency_eV": 3.11, "rms_fermi_velocity_1e5_m_per_s": 3.71, "resistivity_times_mean_free_path_1e-16_ohm_m2": 20.4, "lowest_plasma_frequency_eV": 2.41, "highest_plasma_frequency_eV": 3.75, "resistivity_times_mean_free_path_along_best_axis_1e-16_ohm_m2": 14.9, "resistivity_times_mean_free_path_along_worst_axis_1e-16_ohm_m2": 33.4}, "ground_state": {"method": "r²SCAN", "program": "dft", "energy_above_hull_meV_per_atom": 147, "magnetic_order": "none"}, "notes_on_the_results": {"notes": ["The plasma frequency is 3.75 eV along b, 3.02 at 8° from a and 2.41 at 8° from the normal to the ab plane, with a root mean square of 3.11. On their own k-mesh, these sums have 0.48 states per eV and atom at the Fermi level.", "The resistivity times λ is 14.9 × 10⁻¹⁶ Ω m² along b, 20.2 at 13° from a and 33.4 at 13° from the normal to the ab plane, with a harmonic mean of 20.4."]}, "run_times": {"this_property": ["r²SCAN single point with band energies, 5 runs (11 atoms, 240 k-points): from 12 s (bands at 320 k-points) to 19 s (bands at 751 k-points) on 16 vCPUs (AMD EPYC), summing to 75 s.", "BoltzTraP2, band interpolation and Boltzmann transport, 3 runs (11 atoms, 8 bands): from 3 s (105 irreducible k-points) to 5 s (751 irreducible k-points) on 4 vCPUs (AMD EPYC), summing to 12 s.", "Together these used 21 vCPU-minutes."]}}